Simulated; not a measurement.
{"series": "Competing phases: perovskite ATiO₃ with 4 La for A and 4 Al for Ti in 8 formula units, with its cations in a quasi-random order, stress-free", "what_changes": "A", "about": "These values are gathered from the members' own records, and the series may have further members that aren't given here. A pair of members is compared in the methods that have both. The methods disagree on it if two put it in opposite orders, each by more than any stated margin, and it's otherwise too close to tell if one is within that margin. Signs are counted likewise. A percentage is null where the mean size is within the margin. Agreement between methods doesn't show that they're right.", "quantities": [{"quantity": "its energy over the compounds into which it could split, in meV per formula unit", "methods_and_checks": ["DFT in VASP at 0 K, in small ordered cells, from structures that the learned potential PET-MAD proposed. Each functional has its own relaxations, but for HSE06, which is on the r²SCAN+rVV10 structures. For such cells it has no check against measurements. A doped cell is one arrangement in one shape of cell, either of which can decide the sign of a change."], "members": [{"member": "Ba", "note": "As the cell repeats, its added La and Al atoms form an endless network of sites under 4 Å apart.", "r²SCAN+rVV10": 175.2, "PBEsol": 155.1, "LDA": 148.3, "HSE06": 172.6}, {"member": "Ca", "note": "As the cell repeats, its added La and Al atoms form an endless network of sites under 4 Å apart. ", "r²SCAN+rVV10": 82.5, "PBEsol": 65.2, "LDA": 78.0, "HSE06": 68.8}, {"member": "Sr", "note": "As the cell repeats, its added La and Al atoms form an endless network of sites under 4 Å apart.", "r²SCAN+rVV10": 65.3, "PBEsol": 50.0, "LDA": 47.5, "HSE06": 63.1}], "agreement": {"margin": 1.5, "all methods": {"on_each_member's_sign": {"agree": 3, "disagree": 0}, "on_each_pair's_order": {"agree": 3, "disagree": 0}}, "PBEsol against r²SCAN+rVV10": {"on_each_member's_sign": {"agree": 3, "disagree": 0}, "on_each_pair's_order": {"agree": 3, "disagree": 0}, "mean_difference": -17.6, "mean_absolute_difference_as_percent_of_the_mean_size": 16.3, "mean_absolute_difference_in_changes_between_members_as_percent_of_their_mean_size": 4.4}, "LDA against r²SCAN+rVV10": {"on_each_member's_sign": {"agree": 3, "disagree": 0}, "on_each_pair's_order": {"agree": 3, "disagree": 0}, "mean_difference": -16.4, "mean_absolute_difference_as_percent_of_the_mean_size": 15.2, "mean_absolute_difference_in_changes_between_members_as_percent_of_their_mean_size": 20.4}, "HSE06 against r²SCAN+rVV10": {"on_each_member's_sign": {"agree": 3, "disagree": 0}, "on_each_pair's_order": {"agree": 3, "disagree": 0}, "mean_difference": -6.17, "mean_absolute_difference_as_percent_of_the_mean_size": 5.7, "mean_absolute_difference_in_changes_between_members_as_percent_of_their_mean_size": 10.5}}}]}